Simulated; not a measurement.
{"film": "amorphous InGaZnO₄ (cooled at 270 K/ps)", "defect": "one added F", "series": "Added F atoms in amorphous InGaZnO₄ (cooled at 270 K/ps), from site to site", "method": "Plane-wave PAW DFT in our DFT code, at the one k-point (¼, ¼, ¼) and at the film's own fixed lattice. r²SCAN found the structures, with the middle of a smooth cutoff at 330 eV in the searches and then at 540 eV. HSE06, DD-PBE0 and HISS are single points at those structures, at 510 eV. DD-PBE0 has 1/ε∞ = 0.279 of exact exchange, by the film's calculated ε∞, and HISS is a double range-separated hybrid. An even number of electrons was relaxed without spin, and then tested for a lower magnetic state in r²SCAN, but not in the hybrids. \"HSE06, relaxed\" is no single point, but has each structure converged again in HSE06. At each charge DFT relaxed starting structures about the site. Where a first round of those gave a form of the wanted sort, with an even number of electrons, a learned potential proposed more. The lowest form of that sort was taken, which needn't be the lowest in the cell. Where hops were searched, it then settled, step by step, into any lower minimum that it reaches with its charge kept, either over less than 0.2 eV or, if that minimum is no hop away, by a way no higher than its lowest hop. The film wasn't annealed about it. Only the ion F⁻ was searched, between the film's atoms or in the place of an O that it pushes out. The first starts lay within about 3.5 Å of the chosen O, and were followed wherever they relaxed to. A hop moves the defect by over 1.5 Å, or changes which anions are bonded to each other. It keeps its charge all the way, and in r²SCAN has a barrier back of at least 0.15 eV. Ways on which the charge leaves for a band weren't aimed at, and don't count. A move of under 2.5 Å counts only if the ion both loses a metal and gains one. Changing places with an O was hardly searched. A hop may only cross the void that it's in, and leaving that can take several times as much, so the lowest doesn't show how mobile it is. A hop's barrier is r²SCAN's highest saddle over the start, with no zero-point energy or correction for images. Where it has several, those within 0.1 eV of that one were tested too, and some lower ones, as where its prefactor is large. Its rate adds the waiting time over any of them that lengthens the wait by a quarter or more in some method. An untested one may still be the slowest. A rate is along that one way, and counts no time in any minimum but the start. A hop's end may fall further. A single hop may be undone, so these aren't the activation energies of diffusion. Climbing-image nudged elastic bands (NEBs) ran towards the likeliest neighbouring minima. A saddle was sought at each hump, and any that converged was relaxed down both sides, until saddles, or NEBs with no hump, joined the two ends, or a few rounds had run. The lowest hops found are given, with each sort of end in turn. Rates are from harmonic transition-state theory with quantum modes and no thermal expansion, times Skodje and Truhlar's tunnelling factor for a parabolic barrier. A prefactor is one saddle's rate divided by exp(−barrier/kT), so it includes the zero-point energy, which the barrier leaves out. Every method's rate has r²SCAN's prefactor, in which any other mode within 15 cm⁻¹ of zero counts as 15. The modes are the whole cell's, at the lower cutoff. Structures and charges are r²SCAN's. A way that was still unjoined after a few rounds of NEBs was dropped, unless those put it under every joined hop, in which case more were run. In, Ga and Zn count as bonded to O, F or N within 2.65, 2.35 and 2.5 Å, and to Cl within 0.35 more. Two anions are bonded within 2.1 Å, or 2.3 with Cl. A metal's count of O leaves out an added O₂. Its bond to O is broken or made if it passes that length by 0.15 Å on both sides.", "film's_making": "The film is modelled by 8 cubic, periodic and stoichiometric cells of 168 atoms, with no surface and no hydrogen of their own. A learned potential cooled each from a melt, at 270 K/ps from 1,900 to 700 K, at no pressure. r²SCAN relaxed the cells to zero pressure, though a cube keeps a shear stress of about 1 GPa, and aged them: it put a vacancy (neutral, and +2) or a proton at each O, or a hydride beside each metal atom, relaxed, undid that and relaxed again, and kept any form that was over 0.04 eV lower with no O–O or metal–metal bond. A wider search can still find lower ones. A sputtered or ALD film isn't made so, and its structure may differ.", "known_errors": "At 14 sites of seven such defects in two compositions, r²SCAN's search was repeated with about twice the starts and paths. Two, of F and Cl in an O's place, found lower starts and hadn't ended. Of the others' 14 lowest barriers, eight stayed within 0.05 eV, and six fell, by 3 to 23%, so a lower hop is often missed. Converged again in cells four times as large, in r²SCAN at the lower cutoff, 13 barriers moved by 0.06 eV (root mean square; 4% of their mean), and one of them by about 20%. Another, which moves 26 atoms, didn't converge there. At the same structures, 94 r²SCAN barriers, none of them O₂'s, differed in VASP by 0.05 eV (root mean square; 4% of their mean), and the oxide ion's by 9%. Against the RPA at the same structures, 131 barriers of F, Cl, N₂ and the oxide ion differed by 8% in r²SCAN, 4% in HSE06, 5% in DD-PBE0 and 14% in HISS (root mean squares, over their mean of 1.3 eV). These defects' prefactors weren't tested, and nor was the harmonic approximation.", "lab_check": "We know of no measured barrier or rate that is surely this defect's, so these values are unchecked.", "cell": {"atoms": "In24 Ga24 Zn24 O96", "side_Å": 13.06, "film's_density_g/cm³": 5.75}, "site": "cell 1, site 146, an O that was chosen at random, apart from its cell's others", "charges": [{"charge": "−1", "start": {"it_is": "a fluoride ion", "its_anions": [{"atom": "F", "its_metals_(and_how_many_O_each_has)": "In at 2.15 Å (5 O), In at 2.16 Å (4 O), In at 2.55 Å (5 O)", "Bader_charge_e": -0.8}]}, "search": "21 relaxations at neighbouring places, 23 NEBs and 20 saddles, some of which may be the same", "hops": [{"hop": "F moves to another place", "its_move_Å": 3.98, "its_metals": {"kept": "none", "lost": "In3", "gained": "Zn2"}, "saddles_on_the_way": 1, "film's_change": {"furthest_move": "F by 3.98 Å", "move_over_0.5_Å": "1 F and 1 Zn", "bonds_broken": "2 Zn–O"}, "saddle": {"its_unstable_mode_moves_most": "F", "its_anions": [{"atom": "F", "its_metals_(and_how_many_O_each_has)": "Ga at 2.03 Å (4 O), Zn at 2.12 Å (5 O)", "Bader_charge_e": -0.81}], "atoms_within_3.5_Å_of_the_moving_F_xyz": "F 0.00 0.00 0.00; Ga 1.85 -0.08 -0.83; Zn -1.40 -0.36 -1.56; O 0.80 -1.00 -2.07; O 2.32 0.19 0.98; O -2.65 -0.49 -0.12; In 1.44 -1.23 2.35; O -0.03 0.04 3.09; O -1.26 -2.64 -1.51; Ga 2.29 1.99 1.39; O 2.52 1.32 -1.74; In -2.28 -2.42 0.45; O -1.06 0.86 -3.10; Ga -3.27 1.04 0.68", "imaginary_wavenumber_cm⁻¹": 102}, "end": {"it_is": "a fluoride ion", "its_anions": [{"atom": "F", "its_metals_(and_how_many_O_each_has)": "Zn at 1.92 Å (3 O), Zn at 2.29 Å (4 O)", "Bader_charge_e": -0.8}]}, "end_over_the_start_eV": {"r²SCAN": 1.0, "HSE06": 0.95, "DD-PBE0": 0.98, "HISS": 1.06, "HSE06, relaxed": 0.94}, "barrier_eV": {"r²SCAN": 1.86, "HSE06": 1.86, "DD-PBE0": 1.89, "HISS": 2.03, "HSE06, relaxed": 1.85}, "barrier's_range_across_methods": {"eV": 0.18, "percent_of_their_mean": 9}, "repeats": [{"method": "Exact exchange with RPA correlation in our DFT code, on r²SCAN's orbitals, with a screening cutoff of 200 eV and at the same k-point and structures. The program warns of so coarse a mesh, but in one InGaZnO₄ cell a 2×2×2 one moved a level and two barriers of vacancies or H by under 0.01 eV (about 1% of a barrier).", "barrier_eV": 1.93}], "zero-point_change_eV": -0.03, "rates": {"100 °C": {"prefactor_THz": 83.0, "log10_of_the_rate_per_second": {"r²SCAN": -11.2, "HSE06": -11.2, "DD-PBE0": -11.6, "HISS": -13.5, "HSE06, relaxed": -11.1}, "range_in_decades": 2.4}, "250 °C": {"prefactor_THz": 81.0, "log10_of_the_rate_per_second": {"r²SCAN": -4.0, "HSE06": -4.0, "DD-PBE0": -4.3, "HISS": -5.6, "HSE06, relaxed": -3.9}, "range_in_decades": 1.7}, "400 °C": {"prefactor_THz": 80.0, "log10_of_the_rate_per_second": {"r²SCAN": 0.0, "HSE06": 0.0, "DD-PBE0": -0.3, "HISS": -1.3, "HSE06, relaxed": 0.1}, "range_in_decades": 1.3}}}, {"hop": "F changes places with an O", "its_move_Å": 3.06, "its_metals": {"kept": "In", "lost": "In2", "gained": "Ga2"}, "saddles_on_the_way": 2, "film's_change": {"furthest_move": "F by 3.06 Å", "move_over_0.5_Å": "1 F, 3 O and 1 In", "bonds_broken": "2 In–O and 1 Ga–O", "bonds_made": "2 In–O and 1 Ga–O"}, "saddle": {"its_unstable_mode_moves_most": "F", "its_anions": [{"atom": "F", "its_metals_(and_how_many_O_each_has)": "In at 2.12 Å (4 O)", "Bader_charge_e": -0.81}], "atoms_within_3.5_Å_of_the_moving_F_xyz": "F 0.00 0.00 0.00; In 1.08 -1.31 1.27; O 1.77 -1.73 -0.72; O -0.13 -0.33 2.64; O -2.51 -0.43 -1.15; Ga 2.10 -0.30 -1.84; O 0.73 2.50 1.26; Ga -1.86 -0.29 2.28; O 0.62 -0.64 -2.94; Ga 2.08 2.34 0.02; Zn -1.50 -0.39 -2.73; O 2.39 1.44 -1.57; In -2.23 -2.38 -0.55; O -2.67 1.16 1.56; O -2.25 -1.91 1.49; Ga -3.13 1.07 -0.33", "imaginary_wavenumber_cm⁻¹": 106}, "end": {"it_is": "a fluoride ion", "its_anions": [{"atom": "F", "its_metals_(and_how_many_O_each_has)": "Ga at 1.98 Å (4 O), Ga at 2.17 Å (4 O), In at 2.27 Å (5 O)", "Bader_charge_e": -0.8}]}, "end_over_the_start_eV": {"r²SCAN": 0.33, "HSE06": 0.26, "DD-PBE0": 0.27, "HISS": 0.35}, "barrier_eV": {"r²SCAN": 1.91, "HSE06": 1.82, "DD-PBE0": 1.84, "HISS": 1.93, "HSE06, relaxed": 1.8}, "barrier's_range_across_methods": {"eV": 0.13, "percent_of_their_mean": 7}, "zero-point_change_eV": -0.01, "rates": {"100 °C": {"prefactor_THz": 82.0, "log10_of_the_rate_per_second": {"r²SCAN": -11.9, "HSE06": -10.7, "DD-PBE0": -11.0, "HISS": -12.2, "HSE06, relaxed": -10.5}, "range_in_decades": 1.7}, "250 °C": {"prefactor_THz": 85.0, "log10_of_the_rate_per_second": {"r²SCAN": -4.5, "HSE06": -3.6, "DD-PBE0": -3.8, "HISS": -4.7, "HSE06, relaxed": -3.4}, "range_in_decades": 1.2}, "400 °C": {"prefactor_THz": 87.0, "log10_of_the_rate_per_second": {"r²SCAN": -0.4, "HSE06": 0.3, "DD-PBE0": 0.2, "HISS": -0.5, "HSE06, relaxed": 0.4}, "range_in_decades": 1.0}}, "notes": ["At the end, relaxing in HSE06 led to another structure, with a move of 0.5 Å, so that has no value."]}], "barriers_of_the_other_hops_that_were_found,_in_r²SCAN_at_the_lower_cutoff_eV": [1.96, 2.39, 2.41, 2.44, 2.45, 2.46]}], "note_on_the_runs": "A run of rough relaxations has up to four, with the time of all and the steps of the longest.", "run_times": ["rough r²SCAN relaxations of a search, in our DFT code, 6 runs (169 atoms): 113 to 1,352 s each on 4 vCPUs (AMD EPYC, Intel Xeon).", "rough r²SCAN bands, with their saddles and descents, in our DFT code, 23 runs (169 atoms): 489 to 10,010 s each on 4 vCPUs (AMD EPYC, Intel Xeon).", "r²SCAN saddle search and single point, in our DFT code, 2 runs (169 atoms): 302 to 476 s each on 8 vCPUs (AMD EPYC, Intel Xeon).", "single points in HSE06, DD-PBE0, HISS, with the search for lower states, in our DFT code, 4 runs (169 atoms): 40 to 76 s each on one H100.", "HSE06 saddle search and single point, in our DFT code, 2 runs (169 atoms): 30 to 38 s each on one H100.", "r²SCAN relaxation and single point, in our DFT code, 2 runs (169 atoms): 275 to 325 s each on 8 vCPUs (AMD EPYC, Intel Xeon).", "HSE06 relaxation and single point, in our DFT code, 2 runs (169 atoms): 26 to 32 s each on one H100.", "the whole cell's rough r²SCAN force constants, by finite differences, in our DFT code, 3 runs (169 atoms): 208 to 227 s each on one H100.", "single point with r²SCAN, then the RPA, in our DFT code, 2 runs (169 atoms): 103 to 106 s each on one H100."]}